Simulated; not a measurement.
{"series": "Adsorption of the hydrides of Si, P, S and Cl on Co(0001), with a full layer of H in fcc hollows", "what_changes": "the element", "about": "These values are gathered from the members' own records, and the series may have further members that aren't given here. A pair of members is compared in the methods that have both. The methods disagree on it if two put it in opposite orders, each by more than any stated margin, and it's otherwise too close to tell if one is within that margin. Signs are counted likewise. A percentage is null where the mean size is within the margin. Agreement between methods doesn't show that they're right.", "quantities": [{"quantity": "adsorption energy, in eV", "methods_and_checks": ["Plane-wave PAW DFT, with one adsorbate in a periodic slab's cell. A learned potential proposed the poses, r²SCAN+rVV10 relaxed the best, and the other functionals took its lowest structure, which they relaxed again on metals and left as it was elsewhere, so another form may be lower in them. Each value is for the lowest structure found in which the adsorbate stays whole, counted from the clean slab and the free adsorbate, and is negative for binding. A member that reacted in every start, or in effect in its lowest structure, is missing. Reactions weren't searched for and no barrier was calculated, so a member with no remark on a lower product may be only metastable too. Members can also differ in their cell, as each one's coverage shows, and unlike surfaces in their slab's thickness and in how fully they're ended."], "members": [{"member": "SiH4", "note": "1.2 per nm²; no bond to the surface; its class is unchecked against measurements", "r²SCAN+rVV10": -0.21, "rev-vdW-DF2": -0.19, "vdW-DF2": -0.19}, {"member": "PH3", "note": "1.2 per nm²; P bonded to the surface's Co at 2.19 Å; its class is unchecked against measurements", "r²SCAN+rVV10": -0.33, "rev-vdW-DF2": -0.23, "vdW-DF2": 0.01, "RPBE": 0.23}, {"member": "H2S", "note": "1.2 per nm²; no bond to the surface; its class is unchecked against measurements", "r²SCAN+rVV10": -0.19, "rev-vdW-DF2": -0.17, "vdW-DF2": -0.18}, {"member": "HCl", "note": "1.2 per nm²; no bond to the surface; its class is unchecked against measurements", "r²SCAN+rVV10": -0.17, "rev-vdW-DF2": -0.15, "vdW-DF2": -0.15}], "agreement": {"margin": 0.05, "rev-vdW-DF2 against r²SCAN+rVV10": {"on_each_member's_sign": {"agree": 4, "disagree": 0}, "on_each_pair's_order": {"agree": 2, "disagree": 0, "too_close_to_tell": 4}, "mean_difference": 0.04, "mean_absolute_difference_as_percent_of_the_mean_size": 17.8, "mean_absolute_difference_in_changes_between_members_as_percent_of_their_mean_size": 48.0}, "vdW-DF2 against r²SCAN+rVV10": {"on_each_member's_sign": {"agree": 3, "disagree": 0, "too_close_to_tell": 1}, "on_each_pair's_order": {"agree": 0, "disagree": 3, "too_close_to_tell": 3}, "mean_difference": 0.0975, "mean_absolute_difference_as_percent_of_the_mean_size": 43.3, "mean_absolute_difference_in_changes_between_members_as_percent_of_their_mean_size": 198.0}}}]}